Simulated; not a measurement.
{"step": "NH3* → NH2* + H*", "face": "Mo(321)", "method": "r²SCAN+rVV10 single points in two plane-wave PAW programs, our DFT code and VASP 6.6.1 (at 600 eV, mostly on its GW or hard potentials, with real-space projectors and from a rough start in RPBE), on a saddle and the minima on its two sides, as rev-vdW-DF2 made them from a learned potential's path. They share the slab of 66 atoms, the k-mesh and the smearing. Both values are without spin, so that they can be compared. rev-vdW-DF2 found no moment at the saddle, though r²SCAN may have a lower, magnetic state. The minima needn't be the lowest states of the reactants and products, and a star marks what is adsorbed. This tests the programs, and says nothing of the functional's own error.", "bonded": {"before": "N to 1 Mo", "top": "N to 2 Mo; H to 1 Mo", "after": "N to 2 Mo; H to 2 Mo"}, "top_above_the_minimum_before_it_eV": {"our DFT code": 0.622, "VASP": 0.616, "difference": "0.006 eV, 1.0% of their mean size"}, "top_above_the_minimum_after_it_eV": {"our DFT code": 2.092, "VASP": 2.095, "difference": "0.003 eV, 0.1% of their mean size"}, "run_times": ["r²SCAN+rVV10 single point on a slab in our DFT code, with a search for lower electronic states, 3 runs (70 atoms): 178 to 238 s each on 16 vCPUs (AMD EPYC)."]}